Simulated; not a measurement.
{"series": "Selective deposition: HfCp(NMe₂)₃ [(cyclopentadienyl)tris(dimethylamido)hafnium] on a layer of EtSH [ethanethiol] on each surface", "what_changes": "the surface", "about": "These values are gathered from the members' own records, and the series may have further members that aren't given here. A pair of members is compared in the methods that have both. The methods disagree on it if two put it in opposite orders, each by more than any stated margin, and it's otherwise too close to tell if one is within that margin. Signs are counted likewise. A percentage is null where the mean size is within the margin. Agreement between methods doesn't show that they're right.", "quantities": [{"quantity": "the whole precursor's adsorption energy on the full layer, in eV", "methods_and_checks": ["Plane-wave PAW DFT on slabs in the DFT code. Learned potentials proposed the structures, r²SCAN+rVV10 converged them, and any other method is a single point on those. Energies have no zero-point terms. Each member has the fastest of its searched reactions, by transition-state theory at 250 °C and 10 Pa, so the sort can change along the series. A product can fall back until its by-product leaves, or until a further step uses it up, which is assumed to take a second. An H atom that splits off an arriving molecule on a metal is assumed not to return. The layer is one packing in a small periodic cell, on an ideal slab, and a missing molecule repeats in every cell. A real layer has a range of gaps, and boundaries and dirt, and can spread aside to make room. A co-reactant can also change it, as by hydrolysing a silane's remaining ligands. So these numbers don't say whether a real film grows. No barrier in a layer has been checked against a measurement. Forty cases on layers were searched again, from another seed and with twice the effort. In r²SCAN+rVV10, 76 bound states moved by 0.06 eV on average (5% of the binding), and three were lower by 0.2 to 0.9 eV. 126 reactions' tops moved by 0.15 eV (13% of their mean distance from the gas's level): 12 were lower by 0.2 to 1.3 eV, and 14 higher by 0.2 to 1.0. So the fastest rate at 250 °C moved over a hundredfold on 17 of 75 faces. Both searches share their potentials and their rules for sites, and can miss the same path. These are calculated steps on ideal slabs, and no forecast of whether or where a film grows, even where the methods agree. A rule that we built on such steps called 22 of 50 published cases of selective deposition rightly (44%), where always saying “no selectivity” gets 25."], "members": [{"member": "amorphous HfO₂ with 6.7 OH per nm²", "r²SCAN+rVV10": -0.89, "rev-vdW-DF2": -0.78, "optB88-vdW": -1.14, "HSE06-D3(BJ)": -1.01, "ωB97M-V": -1.04}, {"member": "bare Ru(0001)", "r²SCAN+rVV10": -0.73, "rev-vdW-DF2": -0.54, "optB88-vdW": -0.8}, {"member": "bare W(110)", "r²SCAN+rVV10": -0.57, "rev-vdW-DF2": -0.47, "optB88-vdW": -0.74}]}, {"quantity": "the energy of the fastest reaction's top on the full layer, from the reactants, in eV", "methods_and_checks": ["Plane-wave PAW DFT on slabs in the DFT code. Learned potentials proposed the structures, r²SCAN+rVV10 converged them, and any other method is a single point on those. Energies have no zero-point terms. Each member has the fastest of its searched reactions, by transition-state theory at 250 °C and 10 Pa, so the sort can change along the series. A product can fall back until its by-product leaves, or until a further step uses it up, which is assumed to take a second. An H atom that splits off an arriving molecule on a metal is assumed not to return. The layer is one packing in a small periodic cell, on an ideal slab, and a missing molecule repeats in every cell. A real layer has a range of gaps, and boundaries and dirt, and can spread aside to make room. A co-reactant can also change it, as by hydrolysing a silane's remaining ligands. So these numbers don't say whether a real film grows. No barrier in a layer has been checked against a measurement. Forty cases on layers were searched again, from another seed and with twice the effort. In r²SCAN+rVV10, 76 bound states moved by 0.06 eV on average (5% of the binding), and three were lower by 0.2 to 0.9 eV. 126 reactions' tops moved by 0.15 eV (13% of their mean distance from the gas's level): 12 were lower by 0.2 to 1.3 eV, and 14 higher by 0.2 to 1.0. So the fastest rate at 250 °C moved over a hundredfold on 17 of 75 faces. Both searches share their potentials and their rules for sites, and can miss the same path. These are calculated steps on ideal slabs, and no forecast of whether or where a film grows, even where the methods agree. A rule that we built on such steps called 22 of 50 published cases of selective deposition rightly (44%), where always saying “no selectivity” gets 25."], "members": [{"member": "amorphous HfO₂ with 6.7 OH per nm²", "note": "O–H* + HfCp(NMe₂)₃ → O–Hf(C₅H₅)(NMe₂)₂* + HNMe₂. Somewhere on its path inhibitors have moved across the face, with no barrier calculated for that. Somewhere on its path other bonds changed too, or an inhibitor was pushed up.", "r²SCAN+rVV10": -0.1, "rev-vdW-DF2": 0.1, "optB88-vdW": -0.23, "HSE06-D3(BJ)": -0.22, "ωB97M-V": -0.22}, {"member": "bare Ru(0001)", "note": "HfCp(NMe₂)₃ → C₁₁H₂₂HfN₃* + H*, by C–H scission. Its product has a HfC₁₁H₂₂N₃ with no bond to the face or the layer. Whether that would stay wasn't calculated.", "r²SCAN+rVV10": 2.08, "rev-vdW-DF2": 2.36, "optB88-vdW": 2.07}, {"member": "bare W(110)", "note": "HfCp(NMe₂)₃ → C₁₁H₂₂HfN₃* + H*, by C–H scission. Its product has a HfC₁₁H₂₂N₃ with no bond to the face or the layer. Whether that would stay wasn't calculated.", "r²SCAN+rVV10": 2.22, "rev-vdW-DF2": 2.56, "optB88-vdW": 2.37}]}, {"quantity": "the whole precursor's adsorption energy on the layer with one molecule missing, in eV", "methods_and_checks": ["Plane-wave PAW DFT on slabs in the DFT code. Learned potentials proposed the structures, r²SCAN+rVV10 converged them, and any other method is a single point on those. Energies have no zero-point terms. Each member has the fastest of its searched reactions, by transition-state theory at 250 °C and 10 Pa, so the sort can change along the series. A product can fall back until its by-product leaves, or until a further step uses it up, which is assumed to take a second. An H atom that splits off an arriving molecule on a metal is assumed not to return. The layer is one packing in a small periodic cell, on an ideal slab, and a missing molecule repeats in every cell. A real layer has a range of gaps, and boundaries and dirt, and can spread aside to make room. A co-reactant can also change it, as by hydrolysing a silane's remaining ligands. So these numbers don't say whether a real film grows. No barrier in a layer has been checked against a measurement. Forty cases on layers were searched again, from another seed and with twice the effort. In r²SCAN+rVV10, 76 bound states moved by 0.06 eV on average (5% of the binding), and three were lower by 0.2 to 0.9 eV. 126 reactions' tops moved by 0.15 eV (13% of their mean distance from the gas's level): 12 were lower by 0.2 to 1.3 eV, and 14 higher by 0.2 to 1.0. So the fastest rate at 250 °C moved over a hundredfold on 17 of 75 faces. Both searches share their potentials and their rules for sites, and can miss the same path. These are calculated steps on ideal slabs, and no forecast of whether or where a film grows, even where the methods agree. A rule that we built on such steps called 22 of 50 published cases of selective deposition rightly (44%), where always saying “no selectivity” gets 25."], "members": [{"member": "amorphous HfO₂ with 6.7 OH per nm²", "r²SCAN+rVV10": -1.21, "rev-vdW-DF2": -1.08, "optB88-vdW": -1.5, "HSE06-D3(BJ)": -1.46, "ωB97M-V": -1.4}, {"member": "bare Ru(0001)", "r²SCAN+rVV10": -0.78, "rev-vdW-DF2": -0.59, "optB88-vdW": -0.85}, {"member": "bare W(110)", "r²SCAN+rVV10": -0.61, "rev-vdW-DF2": -0.34, "optB88-vdW": -0.59}]}, {"quantity": "the energy of the fastest reaction's top on the layer with one molecule missing, from the reactants, in eV", "methods_and_checks": ["Plane-wave PAW DFT on slabs in the DFT code. Learned potentials proposed the structures, r²SCAN+rVV10 converged them, and any other method is a single point on those. Energies have no zero-point terms. Each member has the fastest of its searched reactions, by transition-state theory at 250 °C and 10 Pa, so the sort can change along the series. A product can fall back until its by-product leaves, or until a further step uses it up, which is assumed to take a second. An H atom that splits off an arriving molecule on a metal is assumed not to return. The layer is one packing in a small periodic cell, on an ideal slab, and a missing molecule repeats in every cell. A real layer has a range of gaps, and boundaries and dirt, and can spread aside to make room. A co-reactant can also change it, as by hydrolysing a silane's remaining ligands. So these numbers don't say whether a real film grows. No barrier in a layer has been checked against a measurement. Forty cases on layers were searched again, from another seed and with twice the effort. In r²SCAN+rVV10, 76 bound states moved by 0.06 eV on average (5% of the binding), and three were lower by 0.2 to 0.9 eV. 126 reactions' tops moved by 0.15 eV (13% of their mean distance from the gas's level): 12 were lower by 0.2 to 1.3 eV, and 14 higher by 0.2 to 1.0. So the fastest rate at 250 °C moved over a hundredfold on 17 of 75 faces. Both searches share their potentials and their rules for sites, and can miss the same path. These are calculated steps on ideal slabs, and no forecast of whether or where a film grows, even where the methods agree. A rule that we built on such steps called 22 of 50 published cases of selective deposition rightly (44%), where always saying “no selectivity” gets 25."], "members": [{"member": "amorphous HfO₂ with 6.7 OH per nm²", "note": "[C₂H₅S]* + HfCp(NMe₂)₃ → NMe₂* + [C₂H₅S]Hf(C₅H₅)(NMe₂)₂, where the inhibitor's group is in square brackets. Its top is a constrained structure, and no saddle.", "r²SCAN+rVV10": -0.21, "rev-vdW-DF2": -0.07, "optB88-vdW": -0.44, "HSE06-D3(BJ)": -0.35, "ωB97M-V": -0.4}, {"member": "bare Ru(0001)", "note": "HfCp(NMe₂)₃ → C₁₁H₂₂HfN₃* + H*, by C–H scission. Somewhere on its path inhibitors have moved across the face, with no barrier calculated for that. Somewhere on its path other bonds changed too, or an inhibitor was pushed up.", "r²SCAN+rVV10": 1.28, "rev-vdW-DF2": 1.49, "optB88-vdW": 1.1}, {"member": "bare W(110)", "note": "HfCp(NMe₂)₃ → C₁₁H₂₂HfN₃* + H*, by C–H scission. Its product has a HfC₁₁H₂₂N₃ with no bond to the face or the layer. Whether that would stay wasn't calculated.", "r²SCAN+rVV10": 0.28, "rev-vdW-DF2": 0.55, "optB88-vdW": 0.25}]}]}